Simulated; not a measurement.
{"formula": "BaSrHgAs2", "space_group": "Cmc2_1", "property": "band gap", "method": {"name": "HSE06, without phonons or spin–orbit coupling, but for the values that name the coupling", "program": "dft", "known_error": "In our tests on 27 semiconductors to which it gave under 1 eV, HSE06 missed the measured gap by 0.2 eV on average."}, "notes": ["The change that spin–orbit coupling makes to the gap is from HSE06 made self-consistent with it."], "structure": {"cell": {"a": 4.526, "b": 17.582, "c": 7.513}, "sites": [["Ba", "4a", 0, 0.2019, 0], ["Sr", "4a", 0, 0.0282, 0.3305], ["Hg", "4a", 0, 0.4045, 0.1702], ["As", "4a", 0, 0.1694, 0.568], ["As", "4a", 0, 0.4391, 0.5412]], "relaxed_in": "r²SCAN+rVV10", "starting_structure": "a guess, made by putting other elements into another crystal's structure, and relaxing or resizing it with learned potentials"}, "values": {"band_gap_eV": 0.71, "gap_type": "direct", "valence_top_at": "Γ", "conduction_bottom_at": "Γ", "least_direct_gap_eV": 0.71, "band_gap_with_spin_orbit_eV": 0.67, "least_direct_gap_with_spin_orbit_eV": 0.67}, "ground_state": {"method": "r²SCAN+rVV10", "program": "dft", "energy_above_hull_meV_per_atom": 0, "band_gap_eV": 0.43, "band_gap_with_spin_orbit_eV": 0.4, "magnetic_order": "none"}, "notes_on_the_results": {"notes": ["The coupling changes the ground state's gap by at most a third, and on average narrows its direct gaps by under a third of the least one, so the bands are taken not to be inverted by it."]}, "run_times": {"this_property": ["HSE06 single point with band energies, 2 runs (10 atoms): 20 s (36 k-points, bands at 2 k-points) and 37 s (48 k-points, bands at 1 k-point) on 16 vCPUs.", "HSE06+SOC single point (10 atoms, 36 k-points): 1.8 min on 16 vCPUs (AMD EPYC).", "Together these used 43 vCPU-minutes."]}}